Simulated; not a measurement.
{"material": "P4₁2₁2 TeO₂(101) on Cmc2₁ Si₂N₂O(010)", "family": "junctions of semiconductors and insulators", "design": {"substrate": "Si2N2O", "film": "TeO2", "fit": 1}, "method": "One abrupt interface between two stoichiometric slabs in vacuum, at 0 K, with the film strained to the substrate. Indices are on the axes of each space group's standard setting. Each crystal was relaxed beforehand in r²SCAN+rVV10 in VASP. The learned potential PET-MAD ranked its faces and endings, and with D3 chose the arrangement, and but for magnetic metals and some other magnets set the film's thinning and inner displacements and each slab's far face, which DFT holds as they are. r²SCAN+rVV10 in our DFT code (PAW, 480 eV, dipole correction) relaxed up to 6 Å on each side of the interface, and the same atoms of each slab alone, for up to three pairs of endings. The values are those of the pair with the highest work of separation less the cost of its two cuts, which is the potential's less what the bare slabs gain in DFT. Band edges are those of the unstrained bulk crystals in HSE06, plus any spin–orbit shift from r²SCAN in VASP, lined up by the atoms' potentials in each slab's middle, and followed to the interface along any field there.", "check_against_measurements": {"summary": "The valence offsets were compared with published measurements on 103 pairs, whatever face was measured, and the conduction offsets on 40, many of them derived from measured gaps. They were 0.91 and 0.93 eV off (root mean square). Half of the valence offsets were within 0.38 eV, but 19 missed by over 1 eV, and the worst by 3.9 eV. Sorted afterwards, those with a face that is said to be made neutral by a partly filled plane, or with a warning of a field, did no better than predicting no change, and those with a gap of over 6 eV were about 1.2 eV off. The work and the dipole are unchecked. About a fifth of the library was added after this comparison: most of its magnets, ordered alloys and semimetals, every crystal of over 24 atoms, and those with Pr, Nd or a noble gas.", "properties": {"valence offset": {"bar": "missed, with a mean error in a change of 0.92 eV, against a bar of 0.35 and 1.76 for predicting no change", "least_change_taken_as_resolved": "0.95 eV"}, "conduction offset": {"bar": "missed, with a mean error in a change of 0.70 eV, against a bar of 0.35 and 1.42 for predicting no change", "least_change_taken_as_resolved": "0.95 eV"}}}, "warnings": ["Nothing tests how far the two crystals would react in time, or whether this interface could be grown. Other faces, endings or oxygen contents can give very different values."], "caution": "Some of these results are doubtful; see the notes after them.", "substrate": {"formula": "Si2N2O", "space_group": "Cmc2_1", "lattice_lengths_A": [8.874, 5.489, 4.849], "face": "(010)", "cells_in_the_ending": 1, "outer_planes_before_relaxing": "Si₂N₂, O at 0.5 Å, O at 0.9 Å, Si₂N₂ at 1.3 Å", "on_the_relaxed_bare_face": "each element's outermost atom lies at a depth of 0.0 Å for N, 0.0 Å for O and 0.4 Å for Si", "hse06_gap_eV": 6.65, "r2scan_rvv10_gap_without_spin_orbit_coupling_eV": 5.54, "spin_orbit_coupling_included": false, "bare_ionisation_energy_eV": 7.92, "bare_electron_affinity_eV": 1.27}, "film": {"formula": "TeO2", "space_group": "P4_12_12", "lattice_lengths_A": [4.776, 4.776, 7.6], "face": "(101)", "cells_in_the_ending": 1, "outer_planes_before_relaxing": "TeO₂, TeO at 0.9 Å, O at 1.2 Å, TeO at 1.7 Å", "on_the_relaxed_bare_face": "each element's outermost atom lies at a depth of 0.0 Å for O and 0.1 Å for Te", "note": "The lattice lengths are the unstrained crystal's, and the bare levels the strained film's.", "hse06_gap_eV": 4.13, "r2scan_rvv10_gap_without_spin_orbit_coupling_eV": 3.46, "spin_orbit_coupling_included": true, "bare_ionisation_energy_eV": 7.09, "bare_electron_affinity_eV": 2.96}, "fit": "1 cell of TeO₂(101) on 1 of Si₂N₂O(010), with [010] along [001], in 43.0 Å² and 130 atoms; the film is strained by +1.5% and −1.1% in the plane and −0.4% along its normal", "values": {"valence_offset_eV": 0.9, "conduction_offset_eV": -1.62, "work_of_separation_J_per_m2": 1.68, "shortest_distance_across_A": 1.59, "interface_dipole_eV": 0.07, "alignment": "straddling (type I), with the lower conduction edge in TeO₂ and the higher valence edge in TeO₂"}, "standard_errors": {}, "definitions": {"valence_offset_eV": "The film's valence edge less the substrate's.", "conduction_offset_eV": "The film's conduction edge less the substrate's.", "work_of_separation_J_per_m2": "The energy to part the interface into two relaxed slabs, with the film still strained.", "shortest_distance_across_A": "The shortest distance between an atom of the substrate and one of the film.", "interface_dipole_eV": "How far joining raises the film's levels against the substrate's, from where a common vacuum level puts them."}, "search": ["the learned potential PET-MAD, with D3's dispersion, relaxed 32 placings of 2 pairs of endings, and has a work of separation of 1.73 J/m² for this one", "Si₂N₂O ends, before relaxing and in one cell of its face, in Si₂N₂, O at 0.5 Å, O at 0.9 Å, Si₂N₂ at 1.3 Å", "TeO₂ ends, before relaxing and in one cell of its face, in TeO₂, TeO at 0.9 Å, O at 1.2 Å, TeO at 1.7 Å", "TeO₂ is chiral, and the search may have laid it in either hand"], "other_endings": ["in the same DFT with Si₂N₂O ending in O, Si₂N₂ at 0.4 Å, Si₂N₂ at 1.9 Å, O at 2.3 Å, which ranks 0.25 J/m² behind: valence offset −1.37 eV, conduction offset −3.89 eV, dipole −1.69 eV and work of separation 1.63 J/m², with a bare ionisation energy of 7.41 eV for Si₂N₂O and O–Si nearest across (its joined cell's furthest atom, of O, moved 1.03 Å; less sure, for the start of a reaction or of mixing)"], "bonding": "shortest distance across 1.59 Å (O–Si, the film's atom first); contacts within 1.17 times their covalent radii and 0.7 Å of both atoms' shortest: O–Si 4.6 per nm² at 1.59–1.64 Å, Te–N 2.3 per nm² at 2.10 Å", "structure": {"cell_A": [[4.849, 0.0, 0.0], [0.0, 8.874, 0.0], [0.0, 0.0, 51.84]], "symbols": "N N Si Si O O Si Si N N N N Si Si O O Si Si N N N N Si Si O O Si Si N N N N Si Si O O Si Si N N N N Si Si O O Si Si N N N N Si Si O O Si Si N N N N Si Si O O Si Si N N Te O O O Te O O Te O O O Te Te O O O Te O O Te O O O Te Te O O O Te O O Te O O O Te Te O O O Te O O Te O O O Te Te O O O Te O O Te O O O Te", "substrate_atoms": 70, "positions_from_the_learned_potential_A": [[3.15, 6.3, 6.81], [3.15, 2.57, 6.81], [4.65, 5.89, 7.17], [4.65, 2.98, 7.17], [0.42, 4.44, 6.8], [2.53, 0.0, 7.7], [2.44, 7.27, 7.97], [2.44, 1.61, 7.97], [0.77, 6.82, 8.19], [0.77, 2.06, 8.19], [3.17, 1.9, 9.56], [3.17, 6.98, 9.56], [4.85, 1.57, 9.69], [4.85, 7.3, 9.68], [0.31, 8.87, 9.93], [2.67, 4.44, 10.43], [2.43, 2.86, 10.77], [2.43, 6.02, 10.77], [0.75, 2.5, 10.93], [0.75, 6.38, 10.93], [3.17, 6.37, 12.29], [3.17, 2.51, 12.29], [4.85, 6.0, 12.44], [4.85, 2.87, 12.44], [0.25, 4.44, 12.78], [2.68, 0.0, 13.18], [2.42, 7.31, 13.52], [2.42, 1.57, 13.52], [0.75, 6.94, 13.67], [0.75, 1.93, 13.67], [3.17, 1.93, 15.03], [3.17, 6.94, 15.03], [4.85, 1.57, 15.18], [4.85, 7.31, 15.18], [0.25, 0.0, 15.52], [2.68, 4.44, 15.93], [2.42, 2.87, 16.27], [2.42, 6.0, 16.27], [0.75, 2.51, 16.41], [0.75, 6.37, 16.41], [3.17, 6.37, 17.78], [3.17, 2.51, 17.78], [4.85, 6.0, 17.93], [4.85, 2.87, 17.93], [0.25, 4.44, 18.27], [2.68, 0.0, 18.67], [2.42, 7.31, 19.01], [2.42, 1.57, 19.01], [0.75, 6.94, 19.16], [0.75, 1.93, 19.16], [3.19, 1.94, 20.53], [3.15, 6.91, 20.51], [0.01, 1.56, 20.67], [4.82, 7.3, 20.65], [0.22, 8.86, 20.98], [2.65, 4.41, 21.5], [2.46, 2.83, 21.81], [2.37, 5.99, 21.75], [0.79, 2.44, 21.94], [0.71, 6.37, 21.88], [3.1, 6.41, 23.25], [3.27, 2.44, 23.33], [4.77, 6.1, 23.39], [0.04, 2.88, 23.41], [0.19, 4.49, 23.64], [2.21, 0.06, 23.83], [2.25, 7.4, 24.4], [2.41, 1.49, 24.52], [0.68, 6.85, 24.67], [0.97, 2.39, 24.79], [4.65, 5.38, 44.96], [0.53, 7.43, 44.83], [3.83, 3.6, 45.04], [3.77, 0.85, 44.57], [2.53, 2.24, 44.25], [3.26, 6.11, 43.9], [0.9, 4.73, 43.48], [4.81, 8.43, 43.33], [1.26, 0.91, 43.1], [1.52, 7.32, 42.25], [2.97, 2.84, 42.49], [2.14, 5.56, 42.2], [4.56, 2.56, 41.07], [0.49, 5.18, 40.92], [4.04, 0.77, 40.83], [3.41, 7.01, 40.31], [2.37, 8.59, 40.05], [3.42, 3.47, 39.84], [1.0, 2.08, 39.43], [4.79, 5.83, 39.21], [0.95, 7.41, 39.0], [1.61, 4.83, 38.42], [2.91, 0.29, 38.33], [2.12, 3.0, 38.21], [4.54, 0.04, 37.03], [0.48, 2.73, 36.9], [4.04, 7.08, 36.82], [3.38, 4.49, 36.25], [2.37, 6.08, 36.03], [3.42, 0.96, 35.81], [1.0, 8.44, 35.41], [4.79, 3.31, 35.19], [0.95, 4.9, 34.97], [1.61, 2.31, 34.39], [2.91, 6.65, 34.3], [2.12, 0.48, 34.18], [4.54, 6.4, 33.0], [0.48, 0.22, 32.88], [4.04, 4.57, 32.79], [3.38, 1.98, 32.22], [2.37, 3.57, 32.0], [3.42, 7.32, 31.78], [1.0, 5.93, 31.38], [4.82, 0.83, 31.14], [0.99, 2.4, 30.9], [1.63, 8.7, 30.29], [2.96, 4.08, 30.25], [2.07, 6.83, 30.08], [3.84, 3.94, 28.48], [0.71, 6.61, 28.73], [4.08, 2.09, 28.45], [3.5, 8.35, 28.1], [2.35, 0.92, 27.71], [2.04, 3.72, 27.59], [4.48, 4.24, 26.37], [4.73, 7.25, 26.83], [0.9, 8.86, 26.64], [3.01, 7.33, 25.81], [3.14, 1.42, 25.97], [1.39, 4.19, 25.74]], "relaxed_positions_A": [[3.15, 6.3, 6.81], [3.15, 2.57, 6.81], [4.65, 5.89, 7.17], [4.65, 2.98, 7.17], [0.42, 4.44, 6.8], [2.53, 0.0, 7.7], [2.44, 7.27, 7.97], [2.44, 1.61, 7.97], [0.77, 6.82, 8.19], [0.77, 2.06, 8.19], [3.17, 1.9, 9.56], [3.17, 6.98, 9.56], [4.85, 1.57, 9.69], [4.85, 7.3, 9.68], [0.31, 8.87, 9.93], [2.67, 4.44, 10.43], [2.43, 2.86, 10.77], [2.43, 6.02, 10.77], [0.75, 2.5, 10.93], [0.75, 6.38, 10.93], [3.17, 6.37, 12.29], [3.17, 2.51, 12.29], [4.85, 6.0, 12.44], [4.85, 2.87, 12.44], [0.25, 4.44, 12.78], [2.68, 0.0, 13.18], [2.42, 7.31, 13.52], [2.42, 1.57, 13.52], [0.75, 6.94, 13.67], [0.75, 1.93, 13.67], [3.17, 1.93, 15.03], [3.17, 6.94, 15.03], [4.85, 1.57, 15.18], [4.85, 7.31, 15.18], [0.25, 0.0, 15.52], [2.68, 4.44, 15.93], [2.42, 2.87, 16.27], [2.42, 6.0, 16.27], [0.75, 2.51, 16.41], [0.75, 6.37, 16.41], [3.17, 6.37, 17.78], [3.17, 2.51, 17.78], [4.85, 6.0, 17.93], [4.85, 2.87, 17.93], [0.25, 4.44, 18.27], [2.68, 0.0, 18.67], [2.42, 7.31, 19.01], [2.42, 1.57, 19.01], [0.75, 6.94, 19.16], [0.75, 1.93, 19.16], [3.18, 1.94, 20.53], [3.17, 6.91, 20.51], [0.01, 1.55, 20.67], [4.84, 7.3, 20.66], [0.23, 8.86, 20.99], [2.66, 4.41, 21.55], [2.45, 2.82, 21.81], [2.41, 6.01, 21.77], [0.78, 2.44, 21.94], [0.73, 6.39, 21.9], [3.15, 6.46, 23.26], [3.23, 2.39, 23.32], [4.8, 6.09, 23.42], [0.01, 2.84, 23.42], [0.15, 4.46, 23.64], [2.07, 0.04, 23.84], [2.27, 7.4, 24.43], [2.34, 1.48, 24.51], [0.78, 6.68, 24.76], [0.92, 2.39, 24.8], [4.64, 5.47, 44.95], [0.52, 7.51, 44.81], [3.82, 3.69, 45.03], [3.76, 0.94, 44.56], [2.52, 2.32, 44.23], [3.26, 6.19, 43.88], [0.89, 4.81, 43.46], [4.8, 8.51, 43.32], [1.26, 0.99, 43.09], [1.51, 7.41, 42.24], [2.97, 2.92, 42.48], [2.13, 5.65, 42.19], [4.55, 2.65, 41.05], [0.48, 5.27, 40.9], [4.03, 0.85, 40.81], [3.4, 7.1, 40.29], [2.36, 8.67, 40.04], [3.42, 3.55, 39.83], [0.99, 2.16, 39.42], [4.78, 5.91, 39.2], [0.94, 7.5, 38.98], [1.6, 4.91, 38.4], [2.9, 0.37, 38.32], [2.11, 3.08, 38.2], [4.53, 0.12, 37.02], [0.48, 2.81, 36.89], [4.03, 7.16, 36.8], [3.37, 4.57, 36.24], [2.36, 6.16, 36.01], [3.42, 1.04, 35.8], [0.99, 8.52, 35.39], [4.78, 3.4, 35.17], [0.94, 4.99, 34.95], [1.6, 2.4, 34.37], [2.9, 6.74, 34.29], [2.11, 0.57, 34.17], [4.53, 6.48, 32.99], [0.48, 0.3, 32.86], [4.03, 4.65, 32.78], [3.37, 2.06, 32.21], [2.36, 3.65, 31.98], [3.42, 7.4, 31.77], [0.99, 6.01, 31.36], [4.81, 0.92, 31.14], [0.96, 2.49, 30.9], [1.64, 8.8, 30.32], [2.93, 4.14, 30.23], [2.08, 6.95, 30.12], [3.84, 3.99, 28.48], [0.69, 6.77, 28.76], [4.04, 2.14, 28.44], [3.44, 8.42, 28.14], [2.3, 0.99, 27.71], [2.09, 3.9, 27.59], [4.53, 4.29, 26.37], [4.69, 7.28, 26.98], [0.87, 8.85, 26.7], [3.1, 7.5, 25.78], [3.07, 1.43, 25.98], [1.4, 4.24, 25.67]], "largest_force_eV_per_A": 0.073}, "notes_on_the_results": {"warnings": ["The joined cell has rearranged, moving an atom of O in TeO₂ by 2.0 Å, and another search could end elsewhere.", "The crystals have begun to react or mix, and the values include that. These atoms have lost at least half of their shortest bonds to their own crystal, and are bonded to the other: 1 O of TeO₂ (from Te to Si)."]}, "run_times": ["structure search with the learned potential PET-MAD and D3 (130 atoms): 665 s on 16 vCPUs (AMD EPYC).", "r²SCAN+rVV10 potentials and edges of a bulk crystal in our DFT code, 2 runs (10 to 12 atoms): 5 to 12 s each on 16 vCPUs (AMD EPYC).", "HSE06 band edges of a bulk crystal in our DFT code, 2 runs (10 to 12 atoms): 7 to 10 s each on 16 vCPUs (AMD EPYC).", "r²SCAN+rVV10 relaxation of a slab in our DFT code, 5 runs (60 to 130 atoms): 32 to 325 s each on 16 vCPUs (AMD EPYC, Intel Xeon).", "r²SCAN+rVV10 single point of a slab in our DFT code, 5 runs (60 to 130 atoms): 33 to 246 s each on 16 vCPUs (AMD EPYC, Intel Xeon)."]}